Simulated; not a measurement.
{"formula": "GaV2S4", "space_group": "Imm2", "property": "plasma frequency and Fermi velocity", "method": {"name": "r²SCAN", "program": "The DFT code and BoltzTraP2 26.3.1", "known_error": "In our tests on 28 metals, its plasma frequencies missed the measured ones by 13% in the median and were mostly too high, most of all in the magnets Fe and FeSn, at 1.7 and 2.6 times the measured."}, "notes": ["BoltzTraP2 interpolated the bands from 617 irreducible k-points. The sums over the Fermi surface are at 300 K, without spin–orbit coupling, averaged over magnetic domains. The plasma frequency is Drude's, unscreened. All electrons are taken to have one mean free path λ, which isn't calculated. Correlations that make electrons heavier are left out.", "These are the figures of the magnetic order that is given, and can change much with that order.", "The remaining notes are on the crystal's structure and ground state.", "r²SCAN can give a metal moments that are too large, or that the real one lacks, and can choose the wrong order."], "caution": "Some of these results are doubtful; see the notes after them.", "values": {"plasma_frequency_eV": 0.66, "rms_fermi_velocity_1e5_m_per_s": 1.3, "resistivity_times_mean_free_path_1e-16_ohm_m2": 168, "lowest_plasma_frequency_eV": 0.55, "highest_plasma_frequency_eV": 0.83, "resistivity_times_mean_free_path_along_best_axis_1e-16_ohm_m2": 117, "resistivity_times_mean_free_path_along_worst_axis_1e-16_ohm_m2": 240}, "structure": {"cell": {"a": 3.221, "b": 14.746, "c": 5.581}, "sites": [["Ga", "2a", 0, 0, 0], ["V", "4d", 0, 0.2506, 0.0258], ["S", "4d", 0, 0.1507, 0.6936], ["S", "4d", 0, 0.3488, 0.6925]], "relaxed_in": "r²SCAN", "starting_structure": "a guess, made by putting other elements into a structure that a learned potential had relaxed, and scaling its cell"}, "ground_state": {"method": "r²SCAN", "program": "dft", "energy_above_hull_meV_per_atom": 239, "magnetic_order": "antiferromagnetic"}, "notes_on_the_results": {"notes": ["The plasma frequency is 0.83 eV along c, 0.56 along b and 0.55 along a, with a root mean square of 0.66. On their own k-mesh, these sums have 0.19 states per eV and atom at the Fermi level.", "The resistivity times λ is 117 × 10⁻¹⁶ Ω m² along c, 196 along a and 240 along b, with a harmonic mean of 168.", "In this method it has few carriers, whose number rests on a slight overlap of the bands, so these figures are only rough.", "The remaining notes are on the crystal's structure and ground state.", "In its magnetic order, a distortion shifts atoms by up to 0.03 Å, which is averaged out in the structure that is given.", "The ground state's bands, in r²SCAN, touch or overlap only slightly, and that functional can close a real gap."]}, "run_times": {"this_property": ["r²SCAN single point with band energies, 5 runs (14 atoms, 450 k-points, spin-polarised): from 47 s (bands at 88 k-points) to 3.0 min (bands at 617 k-points) on 16 vCPUs (Intel Xeon), summing to 9.3 min.", "BoltzTraP2, band interpolation and Boltzmann transport, 3 runs (14 atoms, 8 bands): from 3 s (88 irreducible k-points) to 4 s (617 irreducible k-points) on 4 vCPUs (AMD EPYC), summing to 10 s.", "Together these used 2.5 vCPU-hours."]}}